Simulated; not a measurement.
{"formula": "LaPt3P", "space_group": "P4mm", "property": "Bader charges", "method": {"name": "r²SCAN, with Bader's analysis of the density", "program": "our DFT code", "known_error": "In our tests on over 100 crystals, our DFT code's and VASP's mean charges of an element differed by 0.01 e in the median, and by about 0.3 e at most, in perchlorates, where our DFT code's match a calculation with all the electrons."}, "notes": ["Sites are numbered by element in the order of the structure's list, and are given only where an element's atoms differ by 0.05 e or more.", "A Bader charge is not an oxidation state: in a salt it's usually smaller, and in an alloy it also counts how the atoms share the space.", "Our own script averages the atoms' charges, and gives any maximum of the density on a bond between two like atoms of a non-metal or metalloid to those atoms.", "Electrons between the atoms, as in an electride, count as an atom's unless the density has a maximum there.", "The values leave out spin–orbit coupling."], "values": {"mean_charges_e": {"La": 1.72, "Pt": -0.58, "P": 0.03}, "charges_of_unlike_sites_e": {"Pt1": -0.85, "Pt2": -0.45}, "mean_basin_volumes_Å3": {"La": 19.1, "Pt": 19.8, "P": 13.3}}, "structure": {"cell": {"a": 4.091, "c": 5.487}, "sites": [["La", "1a", 0, 0, 0], ["Pt", "1b", 0.5, 0.5, 0.1528], ["Pt", "2c", 0.5, 0, 0.5107], ["P", "1b", 0.5, 0.5, 0.7352]], "relaxed_in": "r²SCAN", "starting_structure": "a guess, made by putting other elements into another crystal's structure, and relaxing or resizing it with learned potentials"}, "ground_state": {"method": "r²SCAN", "program": "our DFT code", "energy_above_hull_meV_per_atom": 15, "magnetic_order": "none"}, "notes_on_the_results": {"notes": ["The remaining notes are on the crystal's structure and ground state.", "The crystal lies 15 meV per atom above another structure of this formula, one from our own calculations in space group P4/nmm."]}, "run_times": {"this_property": ["Our DFT code, r²SCAN single point with Bader charges (5 atoms, 972 k-points): 21 s on 4 vCPUs (AMD EPYC)."]}}